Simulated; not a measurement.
{"title": "Electromigration barriers: the Al vacancy in Al3Sc", "crystal": {"formula": "Al3Sc", "structure": "L12", "space group": "Pm-3m (221)", "r²SCAN conventional cell's edges in Å, and its angles": [4.087, 4.087, 4.087, 90.0, 90.0, 90.0]}, "method": "Plane-wave PAW DFT in our DFT code, in a periodic cell of 108 sites, at the perfect crystal's lattice at 0 K, with no spin–orbit coupling or zero-point energy. The learned potential PET-MAD proposed the starting structures, and gives none of the values. Structures and vibrations are r²SCAN's, without spin, with 0.25 eV of Gaussian smearing and k-points about 0.26 Å⁻¹ apart. Energies are single points on an interpolated mesh that is three times as fine, extrapolated from 0.15 eV of smearing to none, each with a search for lower electronic and magnetic states at 0.36 Å⁻¹. PBEsol and RPBE take those structures, scaled to their own volumes of the crystal. The smooth cutoff's middle is 360 eV in r²SCAN and 360 eV in the others. Each energy is corrected to zero pressure, by r²SCAN's stress and bulk modulus.", "lab_check": "This method missed its lab check. The main method differed from the measured values of 12 energies of vacancies' formation and migration by 12% on average; 5 elements' activation energies of self-diffusion by 3% on average; 5 elements' diffusion coefficients at high temperatures by a factor of 6.9 on average (all too low); 7 tracers' activation energies in compounds by 27% on average (5 too high); and 4 tracers' diffusion coefficients in compounds by a factor of 110 on average (all too low). Those are in Al, Co, Cu, Mo, MoSi2, Ni2Si, Ni3Al, NiAl, TiAl and W, and we found no firm value for Ru, Rh or Ir. Only the compounds' tracers were outside our limits. Compounds were taken as exactly stoichiometric, though a slight excess of one element can move their energies by more than these misses.", "our_tests": "In r²SCAN, in five or six crystals of high symmetry, cells of over twice the size moved 24 single defects' formation energies by 2% on average (0.13 eV at most), and 10 vacancies' barriers by 2% (0.08 eV). One of those cells' 9 searches for an interstitial missed its lowest form, by 0.2 eV. Denser k-points moved such energies by under 1% on average, and prefactors by up to threefold. A second search, on another potential, repeated 20 of 20 defects' barriers, and VASP's single points differed on 13 by under 1% on average (0.04 eV at most). A search can still miss a lower form or route. ", "about": "As this defect travels it carries 1 Al atom the other way. A migration barrier is the highest saddle of the lowest route found on which the defect advances without end, over the lowest form that has the same atoms, which needn't lie on that route. How much it carries depends on its number too, so the activation energy adds its formation energy, with atoms taken from or given to the bulk. That is an effective energy at 300 °C, with the chemical potentials that the bulk's single defects set at the exact composition. Rates are from classical harmonic transition-state theory, with the forms in equilibrium with each other, and are poor for barriers under about 0.15 eV. All methods use r²SCAN's vibrations of all the free atoms, in which any mode under 1.0 THz counts as that, but for a saddle's unstable one. Diffusion is that of a walk on the listed hops. A hop with no prefactor of its own takes that of r²SCAN's limiting one, and a form with no vibrations of its own takes the entropy of r²SCAN's lowest. The walk's count of parallel paths can be threefold off. The temperatures stand for a working chip, an accelerated test and the hottest step in making its wiring, at zero pressure. The current's force isn't calculated here. Lengths are in Å, volumes in Å³, charges in e and moments in μB. Bader charges are rough, and are left out where the program found their basins unstable.", "search": {"about": "The potential tried hops of near atoms of either element into an empty site, and of two in a chain where one alone fell back. The defect had to stay within about 5 Å across, with at most three further misplaced atoms or empty sites. It sought no saddle over 7 eV. r²SCAN screened the likely hops by single points, and refined the lowest routes by climbing-image elastic bands.", "on the potential": {"forms": 4, "elastic bands": 3}, "in r²SCAN": {"single points": 4, "relaxations": 1, "elastic bands": 1}}, "effective formation energy of its lowest form, eV": {"r²SCAN": 1.27, "PBEsol": 1.29, "RPBE": 1.08, "spread": "0.21 eV, or 17% of their mean size"}, "supercell": [[12.2599, 0.0, 0.0], [0.0, 12.2599, 0.0], [0.0, 0.0, 12.2599]], "perfect crystal, in r²SCAN": {"Al": {"mean Bader charge": -0.42, "mean Bader volume": 18.9}, "Sc": {"mean Bader charge": 1.26, "mean Bader volume": 11.5}}, "forms, with energies over each method's lowest": [{"form": 1, "energy, eV": {"r²SCAN": 0.0, "PBEsol": 0.0, "RPBE": 0.0}, "in r²SCAN": {"parts": [{"part": "Al vacancy", "neighbours": {"Al": "8 at 2.86", "Sc": "4 at 2.90"}, "neighbours in the perfect cell": {"Al": "8 at 2.89", "Sc": "4 at 2.89"}, "neighbours' mean Bader charges": {"Al": -0.44, "Sc": 1.27}}], "structure": {"elements, in order": "Al80Sc27", "positions": [[2.0222, 0.0278, 2.0434], [2.022, 2.0435, 0.0279], [0.0, 2.0432, 6.0973], [2.0413, 0.0007, 6.1271], [2.0222, 2.0433, 4.0589], [0.0, 2.0434, 10.2496], [2.0413, 0.0008, 10.2197], [2.0445, 2.0433, 8.1734], [-0.0001, 6.0971, 2.0433], [2.022, 4.0587, 2.0433], [2.0413, 6.1271, 0.0007], [0.0, 6.133, 6.1329], [2.0413, 4.0859, 6.127], [2.0413, 6.1269, 4.086], [0.0, 6.133, 10.2136], [2.0413, 4.086, 10.2196], [2.0435, 6.129, 8.1733], [0.0, 10.2493, 2.0434], [2.0445, 8.1731, 2.0433], [2.0413, 10.2196, 0.0009], [0.0001, 10.2136, 6.133], [2.0435, 8.1733, 6.1289], [2.0414, 10.2195, 4.0859], [0.0, 10.2137, 10.2137], [2.0435, 8.1733, 10.2177], [2.0435, 10.2177, 8.1733], [4.1063, 2.0434, 2.0434], [6.1299, 0.0015, 2.0433], [6.1298, 2.0433, 0.0016], [4.0707, 2.0433, 6.1219], [6.13, 0.0039, 6.1242], [6.1299, 2.0433, 4.0852], [4.0704, 2.0434, 10.2248], [6.1299, 0.0038, 10.2225], [6.1299, 2.0433, 8.1733], [4.0706, 6.1219, 2.0433], [6.1299, 4.0852, 2.0434], [6.1299, 6.1243, 0.0038], [4.0847, 6.1272, 6.1273], [6.1299, 4.0826, 6.1242], [6.13, 6.1242, 4.083], [4.0848, 6.1273, 10.2193], [6.1298, 4.0829, 10.2224], [6.1299, 6.1291, 8.1733], [4.0707, 10.2247, 2.0434], [6.1299, 8.1734, 2.0433], [6.1299, 10.2225, 0.004], [4.0847, 10.2194, 6.1272], [6.13, 8.1733, 6.1292], [6.1299, 10.2224, 4.0827], [4.0847, 10.2193, 10.2194], [6.1299, 8.1733, 10.2175], [6.1299, 10.2175, 8.1734], [8.1535, 2.0434, 2.0434], [10.2377, 0.028, 2.0434], [10.2378, 2.0434, 0.028], [8.1892, 2.0433, 6.1219], [10.2187, 0.0007, 6.1271], [10.2376, 2.0433, 4.0589], [8.1893, 2.0433, 10.2248], [10.2186, 0.0007, 10.2196], [10.2154, 2.0433, 8.1734], [8.1893, 6.1219, 2.0434], [10.2377, 4.0588, 2.0432], [10.2184, 6.1271, 0.0007], [8.175, 6.1273, 6.1273], [10.2184, 4.0858, 6.1271], [10.2185, 6.127, 4.086], [8.1749, 6.1274, 10.2193], [10.2184, 4.0859, 10.2196], [10.2163, 6.129, 8.1732], [8.1892, 10.2248, 2.0433], [10.2154, 8.1732, 2.0433], [10.2185, 10.2196, 0.0007], [8.1753, 10.2193, 6.1273], [10.2164, 8.1732, 6.129], [10.2187, 10.2195, 4.0861], [8.175, 10.2194, 10.2194], [10.2163, 8.1734, 10.2176], [10.2164, 10.2177, 8.1733], [0.0001, -0.0107, -0.0105], [0.0, -0.0107, 4.0973], [0.0001, 0.0082, 8.1734], [-0.0001, 4.0976, -0.0108], [0.0, 4.0972, 4.0973], [0.0, 4.0785, 8.1733], [-0.0001, 8.1734, 0.0081], [0.0, 8.1732, 4.0785], [0.0, 8.1733, 8.1733], [4.0847, 0.0025, 0.0025], [4.0849, 0.0024, 4.0843], [4.0888, 0.0007, 8.1734], [4.0849, 4.0843, 0.0025], [4.0848, 4.0843, 4.0842], [4.0887, 4.0859, 8.1733], [4.0888, 8.1733, 0.0008], [4.0888, 8.1732, 4.086], [4.0874, 8.1733, 8.1732], [8.175, 0.0025, 0.0025], [8.1751, 0.0024, 4.0843], [8.171, 0.0008, 8.1734], [8.1748, 4.0843, 0.0024], [8.175, 4.0842, 4.0842], [8.171, 4.0859, 8.1734], [8.171, 8.1734, 0.0008], [8.1711, 8.1733, 4.086], [8.1725, 8.1733, 8.1732]]}}}], "hops, with energies likewise": [{"hop": 1, "from form": 1, "to form": 1, "moves": ["Al goes 2.82 Å along about ⟨1-10⟩, from Al's site to Al's site"], "saddle, eV": {"r²SCAN": 1.05, "PBEsol": 0.98, "RPBE": 0.9}, "r²SCAN Vineyard prefactor from form 1, THz": 6.3}], "directions": {"in any direction": {"the hops in one period of r²SCAN's route, each in some orientation and sense": [1, 1], "limiting hop": {"r²SCAN": 1, "PBEsol": 1, "RPBE": 1}, "migration barrier, eV": {"r²SCAN": 1.05, "PBEsol": 0.98, "RPBE": 0.9, "spread": "0.14 eV, or 15% of their mean size"}, "activation energy, with its formation, eV": {"r²SCAN": 2.32, "PBEsol": 2.27, "RPBE": 1.98, "spread": "0.33 eV, or 15% of their mean size"}, "r²SCAN migration volume": 3.5, "rates": {"r²SCAN unstable mode, i THz": 4.2, "r²SCAN Vineyard prefactor from form 1, in the fixed cell, THz": 6.3, "prefactor with thermal expansion, as used, THz": 17.0, "log10 of the passages over one such saddle each way, per second, over the number of defects in the lowest form": {"100 °C": {"r²SCAN": -0.9, "PBEsol": 0.0, "RPBE": 1.0, "spread": 1.9}, "300 °C": {"r²SCAN": 4.0, "PBEsol": 4.6, "RPBE": 5.3, "spread": 1.3}, "400 °C": {"r²SCAN": 5.4, "PBEsol": 5.9, "RPBE": 6.5, "spread": 1.1}}}, "log10 of the defect's own diffusion coefficient at 300 °C, in cm²/s": {"r²SCAN": -11.0, "PBEsol": -10.3, "RPBE": -9.7}, "limiting saddle, in r²SCAN": {"moving atoms": [{"element": "Al", "off the straight line": 0.27, "neighbours": {"Al": "2 at 2.54, 2 at 2.96", "Sc": "2 at 2.76"}, "Bader charge": -0.72, "Bader volume": 24.3}], "structure": {"elements, in order": "Al80Sc27", "positions": [[1.2177, 1.2177, 2.0434], [2.0672, 2.0672, -0.1955], [-0.0295, 2.0412, 6.14], [2.0412, -0.0295, 6.14], [2.0672, 2.0672, 4.2822], [-0.0295, 2.0412, 10.2066], [2.0412, -0.0295, 10.2066], [2.0418, 2.0418, 8.1733], [-0.0001, 6.0913, 2.0434], [2.0554, 4.0587, 2.0434], [2.038, 6.1188, 0.0064], [-0.0005, 6.1249, 6.1196], [2.0376, 4.1114, 6.1458], [2.038, 6.1188, 4.0804], [-0.0005, 6.1249, 10.2271], [2.0376, 4.1114, 10.2009], [2.0441, 6.1375, 8.1733], [0.0398, 10.2836, 2.0434], [2.0411, 8.1543, 2.0434], [2.0333, 10.2278, 0.0092], [-0.008, 10.1926, 6.1446], [2.0404, 8.1789, 6.1223], [2.0333, 10.2278, 4.0776], [-0.008, 10.1926, 10.2021], [2.0404, 8.1789, 10.2244], [2.0416, 10.1985, 8.1733], [4.0587, 2.0554, 2.0434], [6.0913, -0.0001, 2.0434], [6.1188, 2.038, 0.0064], [4.1114, 2.0377, 6.1458], [6.1249, -0.0005, 6.1196], [6.1188, 2.038, 4.0804], [4.1114, 2.0377, 10.2009], [6.1249, -0.0005, 10.2271], [6.1375, 2.0441, 8.1733], [4.0836, 6.1247, 2.0434], [6.1246, 4.0837, 2.0434], [6.1317, 6.1318, 0.0032], [4.0889, 6.1363, 6.1274], [6.1363, 4.0889, 6.1274], [6.1317, 6.1318, 4.0836], [4.0889, 6.1363, 10.2193], [6.1362, 4.0889, 10.2193], [6.1323, 6.1323, 8.1733], [4.0524, 10.2283, 2.0434], [6.1213, 8.1925, 2.0434], [6.1189, 10.225, 0.0057], [4.0859, 10.2168, 6.1237], [6.128, 8.1756, 6.1251], [6.1189, 10.225, 4.081], [4.0859, 10.2168, 10.223], [6.128, 8.1756, 10.2216], [6.126, 10.2119, 8.1733], [8.1543, 2.0411, 2.0434], [10.2836, 0.0398, 2.0434], [10.2278, 2.0333, 0.0092], [8.1789, 2.0404, 6.1223], [10.1926, -0.008, 6.1446], [10.2278, 2.0333, 4.0775], [8.1789, 2.0404, 10.2244], [10.1926, -0.008, 10.2021], [10.1985, 2.0416, 8.1733], [8.1924, 6.1213, 2.0434], [10.2282, 4.0524, 2.0434], [10.225, 6.1189, 0.0057], [8.1756, 6.128, 6.1251], [10.2168, 4.0859, 6.1237], [10.225, 6.1189, 4.0811], [8.1756, 6.128, 10.2216], [10.2168, 4.0859, 10.223], [10.2119, 6.126, 8.1733], [8.183, 10.2236, 2.0434], [10.2236, 8.183, 2.0434], [10.2129, 10.2129, 0.0094], [8.1682, 10.2149, 6.1239], [10.2149, 8.1682, 6.1239], [10.2129, 10.2129, 4.0774], [8.1681, 10.2149, 10.2227], [10.2149, 8.1682, 10.2227], [10.2071, 10.2071, 8.1733], [-0.0246, -0.0246, -0.0887], [-0.0246, -0.0246, 4.1755], [-0.0077, -0.0077, 8.1733], [0.0086, 4.0562, 0.0086], [0.0086, 4.0562, 4.0781], [-0.0067, 4.0901, 8.1733], [0.0007, 8.1734, 0.0131], [0.0007, 8.1734, 4.0737], [-0.0063, 8.1582, 8.1733], [4.0562, 0.0086, 0.0087], [4.0562, 0.0086, 4.078], [4.0901, -0.0067, 8.1733], [4.0983, 4.0983, -0.0168], [4.0983, 4.0983, 4.1035], [4.0921, 4.0921, 8.1733], [4.0833, 8.1699, 0.0033], [4.0833, 8.1699, 4.0834], [4.0895, 8.1711, 8.1733], [8.1734, 0.0007, 0.0131], [8.1734, 0.0007, 4.0736], [8.1582, -0.0063, 8.1733], [8.1698, 4.0833, 0.0033], [8.1698, 4.0833, 4.0834], [8.1711, 4.0895, 8.1733], [8.1718, 8.1719, 0.0032], [8.1718, 8.1718, 4.0836], [8.1707, 8.1707, 8.1733]]}}}}, "for reference, copper's vacancy, calculated alike": {"migration barrier, eV": {"r²SCAN": 0.81, "PBEsol": 0.82, "RPBE": 0.69}, "activation energy, with its formation, eV": {"r²SCAN": 1.96, "PBEsol": 2.07, "RPBE": 1.68}}, "run_times": ["r²SCAN relaxation of the crystal, and its stresses in each functional, in our DFT code (4 atoms): 18 s on 16 vCPUs (AMD EPYC).", "r²SCAN relaxation in our DFT code (108 atoms): 10 s on one H200.", "r²SCAN single point, with a search for lower electronic states, in our DFT code, 3 runs (107 to 108 atoms): 15 to 18 s each on one H200.", "PBEsol single point, with a search for lower electronic states, in our DFT code, 3 runs (107 to 108 atoms): 11 to 20 s each on one H200.", "RPBE single point, with a search for lower electronic states, in our DFT code, 3 runs (107 to 108 atoms): 13 to 17 s each on one H200.", "r²SCAN vibrations in our DFT code, 4 runs (107 to 108 atoms): 8 to 99 s each on one H200.", "search for forms and paths on a learned potential (107 atoms): 79 s on 16 vCPUs (Intel Xeon).", "r²SCAN single points on proposed structures in our DFT code (107 atoms): 48 s on 16 vCPUs (AMD EPYC).", "r²SCAN relaxation in our DFT code (107 atoms): 22 s on 16 vCPUs (AMD EPYC).", "r²SCAN climbing-image elastic band in our DFT code (107 atoms): 18 s on one H200."]}